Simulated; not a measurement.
{"series": "Diffusion of Nb along interfaces of Mo (bcc)", "what_changes": "the liner or cap", "about": "These values are gathered from the members' own records, and the series may have further members that aren't given here. A pair of members is compared in the methods that have both. The methods disagree on it if two put it in opposite orders, each by more than any stated margin, and it's otherwise too close to tell if one is within that margin. Signs are counted likewise. A percentage is null where the mean size is within the margin. Agreement between methods doesn't show that they're right.", "quantities": [{"quantity": "activation energy in the easiest direction, in eV", "methods_and_checks": ["r²SCAN forms and saddles in the DFT code, from a learned potential's search, with the other methods as single points on those structures, scaled to their own lattices. They're at 0 K, with one defect in a small periodic cell. Each activation energy counts from the lowest state in its own cell, so an interface that binds the mover can have a higher one than the crystal and still carry more. H, B, C, N and O were made to travel only as interstitials. Guests weren't tried inside the liner or cap. This sort missed its lab check, of activation energies along wires' interfaces. Differences between liners or caps were off by 0.39 eV, or 128% of their measured size. Real liners and caps are often amorphous, and ours are crystals."], "members": [{"member": "coincidence interface of Mo(001) with TiN(001)", "r²SCAN": 2.81, "PBEsol": 2.84, "RPBE": 2.57}, {"member": "coincidence interface of Mo(110) with Si-terminated 3C-SiC(111)", "note": "For Nb as an interstitial, or on a site beside an interstitial Mo atom, at the interface: in this narrow cell it can travel through its periodic image, by a closed row of displaced atoms or by leaving a part of itself behind, which is no lone defect's route. Such forms, and the hops whose proposed paths do so, were set aside. ", "r²SCAN": 3.48, "PBEsol": 3.3, "RPBE": 3.11}, {"member": "coincidence interface of Mo(110) with Ta-terminated WC-type TaN(0001)", "r²SCAN": 4.42, "PBEsol": 4.31, "RPBE": 4.03}, {"member": "coincidence interface of Mo(110) with Ti-terminated TiN(111)", "r²SCAN": 4.27, "PBEsol": 4.18, "RPBE": 3.89}, {"member": "coincidence interface of Mo(110) with β-Si3N4(0001)", "r²SCAN": 4.14, "PBEsol": 4.4, "RPBE": 3.87}], "agreement": {"margin": 0.05, "all methods": {"on_each_member's_sign": {"agree": 5, "disagree": 0}, "on_each_pair's_order": {"agree": 8, "disagree": 2}}, "PBEsol against r²SCAN": {"on_each_member's_sign": {"agree": 5, "disagree": 0}, "on_each_pair's_order": {"agree": 8, "disagree": 2}, "mean_difference": -0.018, "mean_absolute_difference_as_percent_of_the_mean_size": 3.5, "mean_absolute_difference_in_changes_between_members_as_percent_of_their_mean_size": 25.4}, "RPBE against r²SCAN": {"on_each_member's_sign": {"agree": 5, "disagree": 0}, "on_each_pair's_order": {"agree": 9, "disagree": 0, "too_close_to_tell": 1}, "mean_difference": -0.33, "mean_absolute_difference_as_percent_of_the_mean_size": 8.6, "mean_absolute_difference_in_changes_between_members_as_percent_of_their_mean_size": 10.2}}}, {"quantity": "segregation energy of the lowest state, in eV (negative where it's bound)", "methods_and_checks": ["r²SCAN forms and saddles in the DFT code, from a learned potential's search, with the other methods as single points on those structures, scaled to their own lattices. They're at 0 K, with one defect in a small periodic cell. Each activation energy counts from the lowest state in its own cell, so an interface that binds the mover can have a higher one than the crystal and still carry more. H, B, C, N and O were made to travel only as interstitials. Guests weren't tried inside the liner or cap. This sort missed its lab check, of activation energies along wires' interfaces. Differences between liners or caps were off by 0.39 eV, or 128% of their measured size. Real liners and caps are often amorphous, and ours are crystals."], "members": [{"member": "coincidence interface of Mo(001) with TiN(001)", "r²SCAN": -0.58, "PBEsol": -0.56, "RPBE": -0.52}, {"member": "coincidence interface of Mo(110) with Si-terminated 3C-SiC(111)", "note": "For Nb as an interstitial, or on a site beside an interstitial Mo atom, at the interface: in this narrow cell it can travel through its periodic image, by a closed row of displaced atoms or by leaving a part of itself behind, which is no lone defect's route. Such forms, and the hops whose proposed paths do so, were set aside. ", "r²SCAN": -0.3, "PBEsol": -0.24, "RPBE": -0.25}, {"member": "coincidence interface of Mo(110) with Ta-terminated WC-type TaN(0001)", "r²SCAN": 0.04, "PBEsol": 0.03, "RPBE": 0.04}, {"member": "coincidence interface of Mo(110) with Ti-terminated TiN(111)", "r²SCAN": 0.07, "PBEsol": 0.06, "RPBE": 0.08}, {"member": "coincidence interface of Mo(110) with β-Si3N4(0001)", "r²SCAN": -0.62, "PBEsol": -0.6, "RPBE": -0.54}], "agreement": {"margin": 0.05, "all methods": {"on_each_member's_sign": {"agree": 4, "disagree": 0, "too_close_to_tell": 1}, "on_each_pair's_order": {"agree": 8, "disagree": 0, "too_close_to_tell": 2}}, "PBEsol against r²SCAN": {"on_each_member's_sign": {"agree": 4, "disagree": 0, "too_close_to_tell": 1}, "on_each_pair's_order": {"agree": 8, "disagree": 0, "too_close_to_tell": 2}, "mean_difference": 0.016, "mean_absolute_difference_as_percent_of_the_mean_size": 7.5, "mean_absolute_difference_in_changes_between_members_as_percent_of_their_mean_size": 8.5}, "RPBE against r²SCAN": {"on_each_member's_sign": {"agree": 4, "disagree": 0, "too_close_to_tell": 1}, "on_each_pair's_order": {"agree": 8, "disagree": 0, "too_close_to_tell": 2}, "mean_difference": 0.04, "mean_absolute_difference_as_percent_of_the_mean_size": 12.4, "mean_absolute_difference_in_changes_between_members_as_percent_of_their_mean_size": 10.5}}}, {"quantity": "activation energy in the easiest direction less the perfect crystal's, in eV", "methods_and_checks": ["r²SCAN forms and saddles in the DFT code, from a learned potential's search, with the other methods as single points on those structures, scaled to their own lattices. They're at 0 K, with one defect in a small periodic cell. Each activation energy counts from the lowest state in its own cell, so an interface that binds the mover can have a higher one than the crystal and still carry more. H, B, C, N and O were made to travel only as interstitials. Guests weren't tried inside the liner or cap. This sort missed its lab check, of activation energies along wires' interfaces. Differences between liners or caps were off by 0.39 eV, or 128% of their measured size. Real liners and caps are often amorphous, and ours are crystals."], "members": [{"member": "coincidence interface of Mo(001) with TiN(001)", "r²SCAN": -1.63, "PBEsol": -1.42, "RPBE": -1.42}, {"member": "coincidence interface of Mo(110) with Si-terminated 3C-SiC(111)", "note": "For Nb as an interstitial, or on a site beside an interstitial Mo atom, at the interface: in this narrow cell it can travel through its periodic image, by a closed row of displaced atoms or by leaving a part of itself behind, which is no lone defect's route. Such forms, and the hops whose proposed paths do so, were set aside. ", "r²SCAN": -0.96, "PBEsol": -0.96, "RPBE": -0.88}, {"member": "coincidence interface of Mo(110) with Ta-terminated WC-type TaN(0001)", "r²SCAN": -0.02, "PBEsol": 0.05, "RPBE": 0.04}, {"member": "coincidence interface of Mo(110) with Ti-terminated TiN(111)", "r²SCAN": -0.17, "PBEsol": -0.09, "RPBE": -0.1}, {"member": "coincidence interface of Mo(110) with β-Si3N4(0001)", "r²SCAN": -0.3, "PBEsol": 0.14, "RPBE": -0.12}], "agreement": {"margin": 0.05, "all methods": {"on_each_member's_sign": {"agree": 3, "disagree": 1, "too_close_to_tell": 1}, "on_each_pair's_order": {"agree": 8, "disagree": 2}}, "PBEsol against r²SCAN": {"on_each_member's_sign": {"agree": 3, "disagree": 1, "too_close_to_tell": 1}, "on_each_pair's_order": {"agree": 8, "disagree": 2}, "mean_difference": 0.16, "mean_absolute_difference_as_percent_of_the_mean_size": 26.0, "mean_absolute_difference_in_changes_between_members_as_percent_of_their_mean_size": 25.4}, "RPBE against r²SCAN": {"on_each_member's_sign": {"agree": 4, "disagree": 0, "too_close_to_tell": 1}, "on_each_pair's_order": {"agree": 9, "disagree": 0, "too_close_to_tell": 1}, "mean_difference": 0.12, "mean_absolute_difference_as_percent_of_the_mean_size": 19.5, "mean_absolute_difference_in_changes_between_members_as_percent_of_their_mean_size": 10.2}}}, {"quantity": "activation energy of that mover's dilute flux in the easiest direction less the perfect crystal's, in eV (with the segregation energy counted)", "methods_and_checks": ["r²SCAN forms and saddles in the DFT code, from a learned potential's search, with the other methods as single points on those structures, scaled to their own lattices. They're at 0 K, with one defect in a small periodic cell. Each activation energy counts from the lowest state in its own cell, so an interface that binds the mover can have a higher one than the crystal and still carry more. H, B, C, N and O were made to travel only as interstitials. Guests weren't tried inside the liner or cap. This sort missed its lab check, of activation energies along wires' interfaces. Differences between liners or caps were off by 0.39 eV, or 128% of their measured size. Real liners and caps are often amorphous, and ours are crystals."], "members": [{"member": "coincidence interface of Mo(001) with TiN(001)", "r²SCAN": -2.21, "PBEsol": -1.98, "RPBE": -1.94}, {"member": "coincidence interface of Mo(110) with Si-terminated 3C-SiC(111)", "note": "For Nb as an interstitial, or on a site beside an interstitial Mo atom, at the interface: in this narrow cell it can travel through its periodic image, by a closed row of displaced atoms or by leaving a part of itself behind, which is no lone defect's route. Such forms, and the hops whose proposed paths do so, were set aside. ", "r²SCAN": -1.27, "PBEsol": -1.2, "RPBE": -1.13}, {"member": "coincidence interface of Mo(110) with Ta-terminated WC-type TaN(0001)", "r²SCAN": 0.02, "PBEsol": 0.08, "RPBE": 0.08}, {"member": "coincidence interface of Mo(110) with Ti-terminated TiN(111)", "r²SCAN": -0.1, "PBEsol": -0.03, "RPBE": -0.03}, {"member": "coincidence interface of Mo(110) with β-Si3N4(0001)", "r²SCAN": -0.92, "PBEsol": -0.46, "RPBE": -0.66}], "agreement": {"margin": 0.05, "all methods": {"on_each_member's_sign": {"agree": 3, "disagree": 0, "too_close_to_tell": 2}, "on_each_pair's_order": {"agree": 10, "disagree": 0}}, "PBEsol against r²SCAN": {"on_each_member's_sign": {"agree": 3, "disagree": 0, "too_close_to_tell": 2}, "on_each_pair's_order": {"agree": 10, "disagree": 0}, "mean_difference": 0.178, "mean_absolute_difference_as_percent_of_the_mean_size": 19.7, "mean_absolute_difference_in_changes_between_members_as_percent_of_their_mean_size": 17.1}, "RPBE against r²SCAN": {"on_each_member's_sign": {"agree": 3, "disagree": 0, "too_close_to_tell": 2}, "on_each_pair's_order": {"agree": 10, "disagree": 0}, "mean_difference": 0.16, "mean_absolute_difference_as_percent_of_the_mean_size": 17.7, "mean_absolute_difference_in_changes_between_members_as_percent_of_their_mean_size": 10.8}}}]}